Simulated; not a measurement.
{"formula": "KGeH3", "space_group": "Pnma", "property": "band gap", "method": {"name": "HSE06, without phonons or spin–orbit coupling, but for the values that name the coupling", "program": "dft", "known_error": "In our tests on 150 semiconductors to which it gave 1 to 4 eV, HSE06 missed the measured gap by 0.3 eV on average, and was up to about 1 eV too narrow in ionic ones."}, "values": {"band_gap_eV": 3.74, "gap_type": "direct", "valence_top_at": "Γ", "conduction_bottom_at": "Γ", "least_direct_gap_eV": 3.74, "band_gap_with_spin_orbit_eV": 3.73}, "structure": {"cell": {"a": 8.892, "b": 5.426, "c": 6.937}, "sites": [["K", "4c", 0.1837, 0.25, 0.1562], ["Ge", "4c", 0.0551, 0.25, 0.652], ["H", "4c", 0.3789, 0.25, 0.8065], ["H", "8d", 0.0836, 0.0375, 0.8091]], "relaxed_in": "r²SCAN", "starting_structure": "a guess, made by putting other elements into another crystal's structure, and relaxing or resizing it with learned potentials"}, "ground_state": {"method": "r²SCAN", "program": "dft", "energy_above_hull_meV_per_atom": 0, "band_gap_eV": 3.34, "magnetic_order": "none"}, "notes_on_the_results": {"notes": ["The gap with spin–orbit coupling is HSE06's, less the 0.01 eV that the coupling takes from the gap in r²SCAN on this structure."]}, "run_times": {"this_property": ["HSE06 single point with band energies (20 atoms, 24 k-points, bands at 3 k-points): 9 s on 16 vCPUs (AMD EPYC).", "r²SCAN+SOC single point with band energies (20 atoms, 36 k-points, with a search for the band edges over many further k-points): 10 s on 16 vCPUs (Intel Xeon).", "Together these used 5.1 vCPU-minutes.", "Of these, the runs added for a study of the band edges with spin–orbit coupling (methods run: r²SCAN+SOC) used 2.7 vCPU-minutes.", "A calculation may also rest on runs that weren't added for it."]}}